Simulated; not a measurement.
{"formula": "CmTeI", "space_group": "Pmmn", "property": "effective masses", "method": {"name": "r²SCAN+rVV10 without spin–orbit coupling or phonons, as the bare bands' conductivity masses, averaged over each edge's carriers at 300 K", "program": "The DFT code and BoltzTraP2 26.3.1", "known_error": "We have no test on magnets or on f bands, whose masses depend strongly on the functional."}, "notes": ["The layers lie in the ab plane.", "A carrier's mass is the harmonic mean over directions.", "The distance to the next band is the least at one k-point, among the states within 0.1 eV of the edge.", "The masses are averaged over magnetic domains.", "The moments are held in their order, which a real crystal may have lost at 300 K. Another order, even of nearly the same energy, can halve or double a heavy mass.", "In reality an actinide's 5f bands are much changed by spin–orbit coupling and by correlation, which are left out, so the figures for any edge that is made of them are only a rough guide.", "The remaining notes are on the crystal's structure and ground state.", "Nearly all the compounds of Cm from which the hull is built are copies of like elements' compounds, so a missing competing phase is likelier than usual.", "The gap in r²SCAN+rVV10 is typically 20 to 30% too narrow, by our tests.", "With spin–orbit coupling a gap in r²SCAN+rVV10 is usually too narrow, so it needn't be nearer the real one than the gap without.", "r²SCAN+rVV10 can choose the wrong magnetic order, or give one to a crystal that really has none."], "caution": "Some of these results are doubtful; see the notes after them.", "values": {"electron_mass_mₑ": 2.5, "electron_masses_by_direction_mₑ": {"along b": 1.8, "along a": 2.3, "along c": 4.8}, "electron_mass_within_layers_mₑ": 2.0, "electron_density_of_states_mass_mₑ": 4.1, "effective_density_of_conduction_states_at_300_K_per_cm3": 2e+20, "distance_to_the_next_conduction_band_of_its_spin_eV": 0.0, "hole_mass_mₑ": 0.79, "hole_masses_by_direction_mₑ": {"along a": 0.42, "along b": 0.73, "along c": 38}, "hole_mass_within_layers_mₑ": 0.53, "hole_density_of_states_mass_mₑ": 1.7, "effective_density_of_valence_states_at_300_K_per_cm3": 5.5e+19, "distance_to_the_next_valence_band_of_its_spin_eV": 0.0}, "structure": {"origin_choice": 2, "cell": {"a": 4.429, "b": 6.189, "c": 8.693}, "sites": [["Cm", "2a", 0.25, 0.25, 0.1403], ["Te", "2b", 0.25, 0.75, 0.1148], ["I", "2b", 0.25, 0.75, 0.6122]], "relaxed_in": "r²SCAN+rVV10", "starting_structure": "a guess, made by putting other elements into another crystal's structure, with its cell estimated from like compounds, by learned potentials and a fit to DFT's volumes"}, "ground_state": {"method": "r²SCAN+rVV10", "program": "dft", "energy_above_hull_meV_per_atom": 24, "magnetic_order": "antiferromagnetic"}, "notes_on_the_results": {"notes": ["HSE06 puts a band edge in another valley, so the masses may differ from these.", "The magnetic cell is twice as large as the crystal's primitive cell. That folds the bands, so the next band can be the same one, brought from another wavevector.", "The remaining notes are on the crystal's structure and ground state.", "The crystal's relaxation moved far from the starting structure."]}, "run_times": {"this_property": ["r²SCAN+rVV10 single point with band energies, 7 runs (12 atoms, 105 k-points, spin-polarised): from 58 s (bands at 1 k-point) to 3.6 min (bands at 320 k-points) on 16 vCPUs (Intel Xeon), summing to 18 min.", "BoltzTraP2, band interpolation and Boltzmann transport (12 atoms, 30 bands, 790 irreducible k-points): 28 s on 4 vCPUs (AMD EPYC).", "Together these used 4.9 vCPU-hours."]}}